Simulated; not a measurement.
{"step": "SiHBr* → SiBr* + H*", "face": "ZrSi₂(021)", "method": "r²SCAN+rVV10 single points in two plane-wave PAW programs, our DFT code and VASP 6.6.1 (at 600 eV, mostly on its GW or hard potentials, with real-space projectors and from a rough start in RPBE), on a saddle and the minima on its two sides, as rev-vdW-DF2 made them from a learned potential's path. They share the slab of 54 atoms, the k-mesh and the smearing. Both values are without spin, so that they can be compared. rev-vdW-DF2 found no moment at the saddle, though r²SCAN may have a lower, magnetic state. The minima needn't be the lowest states of the reactants and products, and a star marks what is adsorbed. This tests the programs, and says nothing of the functional's own error.", "bonded": {"before": "Si to 2 Si and 2 Zr; H to 1 Zr", "top": "Si to 2 Si and 2 Zr; H to 1 Zr", "after": "Si to 2 Si and 2 Zr; H to 1 Si and 1 Zr"}, "top_above_the_minimum_before_it_eV": {"our DFT code": 0.271, "VASP": 0.273, "difference": "0.002 eV, 0.7% of their mean size"}, "top_above_the_minimum_after_it_eV": {"our DFT code": 0.191, "VASP": 0.189, "difference": "0.002 eV, 1.1% of their mean size"}, "run_times": ["r²SCAN+rVV10 single point on a slab in our DFT code, with a search for lower electronic states, 3 runs (57 atoms): 45 to 173 s each on 16 vCPUs (AMD EPYC, Intel Xeon)."]}